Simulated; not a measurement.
{"formula": "Rh3PdSb2", "space_group": "Pmc2_1", "property": "orbital make-up of the electronic states", "method": {"name": "r²SCAN, with Löwdin's projections of the states", "program": "our DFT code", "known_error": "In our tests on 61 crystals, our DFT code and VASP agreed within 0.05 eV on a centre and 1 point on a share nine times in ten, but another choice of orbitals often changes a share by 10 to 60% of itself, and typically moves a centre by 0.1 eV, or by 0.3 for an early metal's d and 0.7 for a metal's p."}, "notes": ["Our DFT code projects the states on free atoms' orbitals, made orthogonal by Löwdin's method, and our own script averages over energy, so counts and shares are approximate.", "A shell's centre is the mean energy of the middle 80% of its filled states, over all its element's atoms, and its marks are the means around their 10% and 90% points. Its count includes its share of the bonds, so a formally empty shell has one too.", "Energies are from the Fermi level, and states are counted down to −12 eV, or −17 for Sb 5s and Sb 5p. A shell may have gaps between its marks, so its centre is a mean and needn't be a level. Weight in a distant band can pull a mark far out, and the centre too.", "Densities of states are of both spins, and are converged to about 5%, except beside narrow peaks and in dips. Those at the Fermi level are averaged over about 0.1 eV, so beside a steep edge they take in its tail.", "The rest of the states lies in shells that aren't named, such as most elements' outer s, or in no orbital, as between the atoms. Most metals' empty p shells aren't projected on, so their neighbours' counts and shares take in part of that weight.", "These states are calculated without spin–orbit coupling, which would split Sb 5p."], "values": {"filled_shells": {"Rh 4d": {"electrons_per_atom": 8.5, "centre_eV": -2.56, "lower_mark_eV": -5.1, "upper_mark_eV": -0.9}, "Pd 4d": {"electrons_per_atom": 9.4, "centre_eV": -3.24, "lower_mark_eV": -5.3, "upper_mark_eV": -1.5}, "Sb 5s": {"electrons_per_atom": 1.5, "centre_eV": -10.83, "lower_mark_eV": -11.7, "upper_mark_eV": -6.4}, "Sb 5p": {"electrons_per_atom": 3.1, "centre_eV": -4.83, "lower_mark_eV": -6.5, "upper_mark_eV": -1.7}}, "states_at_the_fermi_level_per_eV_per_atom": 0.29, "mean_states_per_eV_per_atom_in_ranges_from_the_fermi_level": {"−1.5 to 0 eV": 0.89, "−0.3 to 0 eV": 0.38, "0 to 0.3 eV": 0.3, "0 to 1.5 eV": 0.44}, "shares_at_the_fermi_level_percent": {"Rh 4d": 68, "Sb 5p": 16, "Pd 4d": 7, "Sb 5s": 3, "the rest": 5}, "states_at_the_fermi_level_per_eV_per_atom_of_its_element": {"Rh 4d": 0.4, "Pd 4d": 0.13, "Sb 5s": 0.024, "Sb 5p": 0.14}}, "structure": {"cell": {"a": 4.145, "b": 7.951, "c": 6.012}, "sites": [["Rh", "2a", 0, 0.0619, 0], ["Rh", "2a", 0, 0.3191, 0.3826], ["Rh", "2b", 0.5, 0.1831, 0.6926], ["Pd", "2b", 0.5, 0.4419, 0.0842], ["Sb", "2a", 0, 0.3593, 0.8086], ["Sb", "2b", 0.5, 0.1333, 0.2699]], "relaxed_in": "r²SCAN", "starting_structure": "a guess, made by putting other elements into another crystal's structure, and relaxing or resizing it with learned potentials"}, "ground_state": {"method": "r²SCAN", "program": "our DFT code", "energy_above_hull_meV_per_atom": 11, "magnetic_order": "none"}, "notes_on_the_results": {"notes": ["Within 1.5 eV of the Fermi level the density of states, per eV and atom and averaged over about 0.1 eV, is highest (1.71) at the lower end of that range. Within 1.5 eV of the Fermi level it is lowest (0.29) at the Fermi level."]}, "run_times": {"this_property": ["Our DFT code, r²SCAN single point with density of states (12 atoms, 270 k-points, 1,584-point k-mesh for the density of states): 68 s on 16 vCPUs (AMD EPYC)."]}}